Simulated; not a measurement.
{"reaction": "TiI4 + SiCl2 → Ti(SiCl2I)I3", "what": "Insertion in the gas: SiCl2 inserts into the Ti–I bond.", "about": "One reaction of two uncharged molecules in the gas. The first is a precursor for atomic layer or chemical vapour deposition, a fragment of one or the product of its earlier exchanges, and the other a co-reactant, etchant, by-product or radical that it may meet. Such reactions run where doses overlap, and are only analogues of those on a surface. The reaction was listed by rule, so the same pair may react faster in another way, and its molecules may never have been made. Each is taken as a monomer, though some, such as BH3 and many of Al's, dimerise. Formulas show which atoms are joined, and no multiple bonds.", "method": {"program": "PySCF 2.15.1, in Gaussian basis sets with density fitting. Elements beyond Kr have scalar-relativistic core potentials, and lighter ones no relativity.", "search": "The learned potential OrbMol-v2 searched each molecule's shapes, conformers and spins. It sought the path from random guesses with the bonds half made, and by drawing the free molecules together, and followed each saddle down on both sides. Isomers of one complex are taken to interconvert freely.", "structures": "The lowest few forms of each molecule and the lowest path's saddles were relaxed in ωB97X-D3(BJ), in def2-TZVP with def2-SVP on C and H. So were that path's intermediates, and the reactants' complex and the deepest one where the potential binds them by over 34 kJ/mol, in one whole spin. That functional also gave the harmonic vibrations (by finite differences), the dipoles, the Mayer bond orders and the Hirshfeld charges, whose free atoms are spherical, spin-restricted Hartree–Fock ones.", "energies": "Single points on those structures in def2-TZVPD, with no counterpoise correction. ωB97M-V is the main method, and each molecule has the spin that is lowest in it. Open shells are unrestricted, and so is a singlet saddle, pair's complex or molecule with a partly filled d shell, where ωB97X-D3(BJ) finds that lower. Those states were tested for stability only in that functional, from which the others start. The d⁰ molecules of Cr, Ru and Os were tested too, unless a doubt says otherwise, but are taken as open shells only where all four functionals prefer that by 8 kJ/mol or more, since exact exchange favours it. Other singlet molecules are restricted and untested. r²SCAN has no exact exchange, and usually puts barriers too low. Spin–orbit coupling is left out, but for the levels of free O, OH and halogen atoms, which are from separate first-order PBE0 runs in our DFT code.", "CCSD(T)": "On restricted Hartree–Fock orbitals with a frozen core, in def2-TZVPP, plus MP2's change on going to def2-QZVPP. It isn't extrapolated to a complete basis. Transition metals' outer s and p shells, and the d shells of Ga to Br and In to I, are correlated in these valence bases with no counterpoise correction, which overbinds their saddles and complexes (by up to 26 kJ/mol, or 39%, in a few tests in MP2).", "thermal_terms": "Ideal gases at 1 bar, of rigid rotors with unscaled harmonic vibrations, each in one conformer. The entropy of modes under about 100 cm⁻¹ is damped by Grimme's formula. All the methods share these terms."}, "known_errors": ["Against measurements on small molecules, ωB97M-V missed three of our five marks. Its reaction enthalpies are off by 7 kJ/mol on average (8%) in 27 cases with no transition metal, which passed, and by 20 (24%) in 14 with one, which missed. Its 16 rates of abstraction are off threefold on average, which passed. Its 12 other rates are off twentyfold, and their changes between like cases by 106%, which missed. The worst are its only two of transition metals: Ti(NMe2)4 with NH3 is ten million times too slow, for no known reason, and Fe(CO)4 with H2, which changes spin, 20,000 times too fast. Its 20 activation energies are off by 7 kJ/mol (42%), which missed. In that order CCSD(T), which lacks that Ti case, is off by 6%, 16%, elevenfold, eightfold and 21%. Four more cases have no calculated rate. Nearly all the rates are of silanes and germanes, and none is of Mo, W, Ru, Rh or Ir, nor of an exchange between centres, a silylation, an addition to an oxo or a transfer of O.", "In 47 random cases with a rate, most of them small, a separate search from other random starts gave one over ten times higher in 1 (2%), by 300,000 times, and over ten times lower in 2.", "DFT refines only the potential's lowest saddle for a stage, unless that fails. "], "molecules": {"TiI4": {"spin": "singlet", "reacting_bonds": ["Ti–I 2.49 Å, order 1.33"], "dipole_D": 0.0, "symmetry_number": 12}, "SiCl2": {"spin": "singlet", "dipole_D": 0.89, "symmetry_number": 2}, "Ti(SiCl2I)I3": {"spin": "singlet", "reacting_bonds": ["Ti–Si 2.49 Å, order 0.89", "Si–I 2.41 Å, order 1.18"], "dipole_D": 2.03, "symmetry_number": 1}}, "the_parted_bond_in_the_product": "Ti–I 4.02 Å, order 0.07", "reaction_enthalpy_at_298_K_kJ_mol": {"ωB97M-V": -76.7, "PBE0-D3(BJ)": -89.7, "r²SCAN-D4": -72.6, "CCSD(T)": -69.6, "range": "20.1 kJ/mol, 26% of their mean size", "signs": "agree"}, "of_which_zero_point_kJ_mol": 5.0, "reaction_entropy_at_298_K_J_mol_K": -160.7, "ωB97M-V_reaction_free_energy_at_1_bar_kJ_mol": {"100 °C": -15.7, "200 °C": 1.8, "300 °C": 19.3, "400 °C": 36.7}, "paths": [{"whole_spin": "singlet", "tries": 192, "path": "The lowest found, which DFT didn't confirm whole, so it has no rate. A lower one may exist.", "stages": [{"no_saddle_in_DFT": "The potential has one between the reactants' complex and an intermediate with both the old and the new bonds. DFT converged no saddle from it.", "electronic_energy_of_the_potentials_saddle_over_the_free_reactants_kJ_mol": {"ωB97M-V": -19.5, "PBE0-D3(BJ)": -36.9, "r²SCAN-D4": -29.5, "range": "17.4 kJ/mol, 61% of their mean size", "signs": "agree"}}, {"no_saddle_in_DFT": "The potential has one between an intermediate with both the old and the new bonds and the product. DFT converged one from it, but its descents didn't reach those minima.", "electronic_energy_of_the_potentials_saddle_over_the_free_reactants_kJ_mol": {"ωB97M-V": -77.3, "PBE0-D3(BJ)": -96.7, "r²SCAN-D4": -84.8, "range": "19.4 kJ/mol, 22% of their mean size", "signs": "agree"}}]}], "doubts": ["Some of these results are doubtful; see the notes after them."], "notes_on_the_results": {"doubts": ["TiI4 didn't converge in PW6B95-D3(BJ).", "In ωB97X-D3(BJ) Ti(SiCl2I)I3 has a singlet form at least 20 kJ/mol lower, in which a new Si–I bond has formed, so it may not last."]}, "run_times": ["search over shapes, conformers and spins, with the learned potential OrbMol-v2, 3 runs (3 to 8 atoms): 10 to 29 s each on 4 vCPUs (AMD EPYC).", "ωB97X-D3(BJ) relaxations and vibrations, and single points in four functionals, in PySCF (5 atoms): 1,523 s on 8 vCPUs (Intel Xeon).", "ωB97X-D3(BJ) relaxations and vibrations, and single points in four functionals, in PySCF (3 atoms): 74 s on 4 vCPUs (AMD EPYC).", "ωB97X-D3(BJ) relaxations and vibrations, and single points in four functionals, in PySCF (8 atoms): 1,711 s on 16 vCPUs (AMD EPYC).", "search for a reaction's path, with the learned potential OrbMol-v2, 2 runs (8 atoms): 109 to 187 s each on 16 vCPUs (AMD EPYC, Intel Xeon).", "ωB97X-D3(BJ) saddle search and vibrations, and single points in four functionals, in PySCF, 2 runs (8 atoms): 4,104 to 11,779 s each on 16 vCPUs (AMD EPYC).", "ωB97X-D3(BJ) relaxation of a complex, in PySCF (8 atoms): 672 s on 16 vCPUs (AMD EPYC).", "CCSD(T) in a triple-zeta basis, and MP2 in that and a quadruple-zeta one, in PySCF (5 atoms): 2,501 s on 16 vCPUs (AMD EPYC).", "CCSD(T) in a triple-zeta basis, and MP2 in that and a quadruple-zeta one, in PySCF (3 atoms): 32 s on 4 vCPUs (AMD EPYC).", "CCSD(T) in a triple-zeta basis, and MP2 in that and a quadruple-zeta one, in PySCF (8 atoms): 6,390 s on 32 vCPUs (AMD EPYC)."]}